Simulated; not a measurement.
{"material": "I4/mmm ZrAl₃(001) on P6₃/mmc LaSeF(10-10)", "family": "metals on semiconductors and insulators", "design": {"substrate": "LaSeF", "film": "ZrAl3", "fit": 1}, "method": "One abrupt interface between two stoichiometric slabs in vacuum, at 0 K, with the film strained to the substrate. Indices are on the axes of each space group's standard setting. Each crystal was relaxed beforehand in r²SCAN+rVV10 in VASP. The learned potential PET-MAD ranked its faces and endings, and with D3 chose the arrangement, and but for magnetic metals and some other magnets set the film's thinning and inner displacements and each slab's far face, which DFT holds as they are. r²SCAN+rVV10 in our DFT code (PAW, 480 eV, dipole correction) relaxed up to 6 Å on each side of the interface, and the same atoms of each slab alone, for up to three pairs of endings. The values are those of the pair with the highest work of separation less the cost of its two cuts, which is the potential's less what the bare slabs gain in DFT. Band edges are those of the unstrained bulk crystals in HSE06, plus any spin–orbit shift from r²SCAN in VASP, lined up by the atoms' potentials in each slab's middle, and followed to the interface along any field there.", "check_against_measurements": {"summary": "The barriers were compared with published measurements on 249 pairs, whatever face was measured and with a pair's two barriers related by its measured gap, and were 0.45 eV off for electrons and 0.53 for holes (root mean square), with the largest misses on wide gaps. Their differences between two substrates under one metal beat predicting none, though for electrons only narrowly without the gaps of over 5 eV, but those between two metals on one substrate didn't: they were 0.44 eV off against 0.38, though 70% of those measured at 0.2 eV or more had the right sign. The works were compared with those of 62 pairs, mostly from liquid drops on ceramics or glass and then raised by 28% (the median by which the solid metals' calculated surface energies exceed their liquids' measured surface tensions), and were 0.76 J/m² too high on average, most of all on nitrides, SiC and diamond, and their differences were worse than predicting none (1.04 against 0.54 J/m²). The dipole is unchecked. Where two metals' barriers were calculated to differ by 0.65 eV or more, the measured difference was typically a third of that, so a ranking of metals is the calculation's, and may not hold in real contacts. The 25 electron barriers that were calculated at 0.6 eV or less, with 1.5 eV or more for holes, were 0.5 eV too low on average. About a fifth of the library was added after this comparison: most of its magnets, ordered alloys and semimetals, every crystal of over 24 atoms, and those with Pr, Nd or a noble gas. Eleven electron barriers with those metals, seven of them Cr's, were then 0.77 eV off, or 0.43 without Cr on BN, which was 2.2 eV too low. Three more were stopped unfinished.", "properties": {"electron barrier": {"bar": "missed, with an error in a change of substrate of 0.63 eV, against a bar of 0.40 and 1.31 for predicting no change", "least_change_taken_as_resolved": "0.65 eV"}, "hole barrier": {"bar": "missed, with an error in a change of substrate of 0.80 eV, against a bar of 0.40 and 1.71 for predicting no change", "least_change_taken_as_resolved": "0.8 eV"}}, "failed": {"a barrier's change between two metals on one substrate": "an error of 0.44 eV, against a bar of 0.40 and 0.38 for predicting no change", "work of separation": "an error in a change of 1.04 J/m², against a bar of 0.45 and 0.54 for predicting no change"}}, "known_limit": "Against measurements of liquid metals on crystals with a gap, this method's works of separation did worse than predicting no change. They are those of ideal, clean faces, and can be many times the measured ones, above all on diamond, SiC and nitrides.", "warnings": ["Nothing tests how far the two crystals would react in time, or whether this interface could be grown. Other faces, endings or oxygen contents can give very different values."], "caution": "Some of these results are doubtful; see the notes after them.", "substrate": {"formula": "LaSeF", "space_group": "P6_3/mmc", "lattice_lengths_A": [4.205, 4.205, 8.193], "face": "(10-10)", "cells_in_the_ending": 1, "outer_planes_before_relaxing": "F, La at 1.2 Å, Se₂ at 2.4 Å", "on_the_relaxed_bare_face": "each element's outermost atom lies at a depth of 0.0 Å for F, 1.2 Å for La and 2.4 Å for Se", "hse06_gap_eV": 2.45, "r2scan_rvv10_gap_without_spin_orbit_coupling_eV": 2.08, "spin_orbit_coupling_included": true, "bare_ionisation_energy_eV": 5.4, "bare_electron_affinity_eV": 2.95}, "film": {"formula": "ZrAl3", "space_group": "I4/mmm", "lattice_lengths_A": [3.994, 3.994, 17.179], "face": "(001)", "cells_in_the_ending": 1, "outer_planes_before_relaxing": "ZrAl, Al₂ at 2.2 Å", "on_the_relaxed_bare_face": "each element's outermost atom lies at a depth of 0.0 Å for Al and 0.2 Å for Zr", "note": "The lattice lengths are the unstrained crystal's, and the bare levels the strained film's.", "bare_work_function_eV": 4.27}, "fit": "9 cells of ZrAl₃(001) on 4 of LaSeF(10-10), with [100] along [2-42-3], in 137.8 Å² and 264 atoms; the film is strained by −0.7% and −3.3% in the plane and +1.3% along its normal", "values": {"electron_barrier_eV": 0.53, "hole_barrier_eV": 1.92, "work_of_separation_J_per_m2": 0.58, "shortest_distance_across_A": 2.07, "interface_dipole_eV": 0.78}, "standard_errors": {}, "definitions": {"electron_barrier_eV": "The substrate's conduction edge less the Fermi level.", "hole_barrier_eV": "The Fermi level less the substrate's valence edge.", "work_of_separation_J_per_m2": "The energy to part the interface into two relaxed slabs, with the film still strained.", "shortest_distance_across_A": "The shortest distance between an atom of the substrate and one of the film.", "interface_dipole_eV": "How far joining raises the film's levels against the substrate's, from where a common vacuum level puts them."}, "search": ["the learned potential PET-MAD, with D3's dispersion, relaxed 32 placings of 2 pairs of endings, and has a work of separation of 0.50 J/m² for this one", "LaSeF ends, before relaxing and in one cell of its face, in F, La at 1.2 Å, Se₂ at 2.4 Å", "ZrAl₃ ends, before relaxing and in one cell of its face, in ZrAl, Al₂ at 2.2 Å"], "other_endings": ["in the same DFT with ZrAl₃ ending in Al₂, ZrAl at 2.2 Å, which ranks 0.06 J/m² behind: electron barrier 0.14 eV, hole barrier 2.31 eV, dipole +1.10 eV and work of separation 0.53 J/m², with a bare work function of 4.19 eV for ZrAl₃ and Al–F nearest across (its joined cell's furthest atom, of F, moved 0.30 Å; less sure, for charge in r²SCAN's own bands)"], "bonding": "shortest distance across 2.07 Å (Zr–F, the film's atom first); contacts within 1.17 times their covalent radii and 0.7 Å of both atoms' shortest: Zr–F 2.9 per nm² at 2.07–2.18 Å, Al–La 2.9 per nm² at 3.57–3.66 Å, Zr–La 1.5 per nm² at 3.91 Å", "structure": {"cell_A": [[8.411, 8.193, 0.0], [-8.411, 8.193, 0.0], [0.0, 0.0, 50.4]], "symbols": "F La Se Se La F La F Se Se La F La F Se Se La F La F Se Se La F La F Se Se La F F La Se Se La F La F Se Se La F La F Se Se La F La F Se Se La F La F Se Se La F F La Se Se La F La F Se Se La F La F Se Se La F La F Se Se La F La F Se Se La F F La Se Se La F La F Se Se La F La F Se Se La F La F Se Se La F La F Se Se La F Al Al Al Zr Al Al Zr Al Al Al Al Zr Al Al Zr Al Al Al Al Zr Al Al Zr Al Al Al Al Zr Al Al Zr Al Al Al Al Zr Al Al Zr Al Al Al Al Zr Al Al Zr Al Al Al Al Zr Al Al Zr Al Al Al Al Zr Al Al Zr Al Al Al Al Zr Al Al Zr Al Al Al Al Zr Al Al Zr Al Al Al Al Zr Al Al Zr Al Al Al Al Zr Al Al Zr Al Al Al Al Zr Al Al Zr Al Al Al Al Zr Al Al Zr Al Al Al Al Zr Al Al Zr Al Al Al Al Zr Al Al Zr Al Al Al Al Zr Al Al Zr Al Al Al Al Zr Al Al Zr Al", "substrate_atoms": 120, "positions_from_the_learned_potential_A": [[0.0, 10.24, 6.83], [-2.1, 10.24, 8.04], [0.0, 8.16, 9.2], [0.0, 12.32, 9.2], [-2.1, 14.34, 10.39], [-2.1, 10.24, 10.4], [-4.2, 10.24, 11.61], [4.21, 6.14, 11.64], [-2.11, 8.19, 12.83], [-2.11, 12.29, 12.83], [-0.0, 14.34, 14.05], [-0.0, 10.24, 14.05], [-2.1, 10.24, 15.26], [-2.1, 14.34, 15.26], [-0.0, 8.19, 16.48], [-0.0, 12.29, 16.48], [6.31, 6.14, 17.69], [-2.1, 10.24, 17.69], [-4.21, 10.24, 18.9], [4.21, 6.14, 18.9], [-2.08, 8.2, 20.13], [-2.09, 12.27, 20.13], [0.02, 14.34, 21.32], [0.04, 10.29, 21.42], [-2.09, 10.2, 22.52], [-2.09, 14.31, 22.5], [-4.21, 8.22, 23.64], [-4.2, 12.17, 23.63], [-2.2, 14.14, 24.84], [4.21, 5.4, 26.33], [-4.21, 10.24, 6.83], [-6.31, 10.24, 8.04], [-4.2, 8.16, 9.2], [4.21, 4.13, 9.2], [2.1, 6.14, 10.39], [-6.31, 10.24, 10.4], [0.0, 2.05, 11.61], [0.0, 6.14, 11.64], [-6.31, 8.19, 12.83], [2.1, 4.1, 12.83], [4.21, 6.14, 14.05], [-4.21, 10.24, 14.05], [-6.31, 10.24, 15.26], [2.1, 6.14, 15.26], [-4.21, 8.19, 16.48], [4.21, 4.1, 16.48], [2.1, 6.14, 17.69], [2.1, 2.05, 17.69], [0.0, 2.05, 18.9], [0.0, 6.14, 18.9], [-6.33, 8.2, 20.13], [2.08, 4.08, 20.13], [4.21, 6.15, 21.29], [-4.2, 10.2, 21.3], [-6.32, 10.2, 22.51], [2.1, 6.11, 22.51], [-8.33, 8.17, 23.79], [-0.08, 4.13, 24.01], [2.2, 5.93, 24.85], [1.69, 7.47, 26.45], [4.21, 10.24, 6.83], [2.1, 10.24, 8.04], [4.21, 8.16, 9.2], [-4.2, 4.13, 9.2], [2.1, 14.34, 10.39], [2.1, 10.24, 10.4], [0.0, 10.24, 11.61], [0.0, 14.34, 11.64], [2.1, 8.19, 12.83], [2.1, 12.29, 12.83], [-4.21, 6.14, 14.05], [4.21, 10.24, 14.05], [2.1, 10.24, 15.26], [-6.31, 6.14, 15.26], [4.21, 8.19, 16.48], [4.21, 12.29, 16.48], [2.1, 14.34, 17.69], [2.1, 10.24, 17.69], [0.0, 10.24, 18.9], [0.0, 14.34, 18.9], [2.1, 8.22, 20.17], [2.11, 12.25, 20.16], [-4.2, 6.11, 21.29], [4.21, 10.25, 21.47], [2.11, 10.24, 22.65], [2.13, 14.3, 22.51], [-0.07, 8.16, 23.81], [0.08, 12.33, 24.01], [-6.21, 6.3, 24.86], [6.79, 7.46, 26.45], [0.0, 2.05, 6.83], [6.31, 10.24, 8.04], [0.0, 16.35, 9.2], [0.0, 4.13, 9.2], [-2.1, 6.14, 10.39], [6.31, 10.24, 10.4], [4.21, 10.24, 11.61], [-4.2, 6.14, 11.64], [6.3, 8.19, 12.83], [-2.11, 4.1, 12.83], [-0.0, 6.14, 14.05], [-0.0, 2.05, 14.05], [-2.1, 2.05, 15.26], [-2.1, 6.14, 15.26], [8.41, 8.19, 16.48], [-0.0, 4.1, 16.48], [-2.1, 6.14, 17.69], [6.31, 10.24, 17.69], [4.21, 10.24, 18.9], [-4.21, 6.14, 18.9], [6.31, 8.22, 20.17], [-2.11, 4.06, 20.16], [-0.01, 6.15, 21.32], [-0.03, 2.1, 21.41], [6.31, 10.23, 22.64], [-2.12, 6.11, 22.51], [4.21, 8.12, 23.91], [-4.21, 4.17, 23.94], [-2.19, 6.29, 24.86], [-4.19, 6.82, 26.27], [-2.78, 5.95, 43.56], [-2.78, 3.22, 43.57], [1.43, 12.78, 41.42], [-4.18, 4.59, 41.34], [-2.78, 3.22, 39.27], [-2.78, 5.95, 39.27], [-4.18, 4.59, 37.21], [-1.37, 4.59, 37.13], [-2.77, 3.22, 34.95], [-2.77, 5.96, 34.95], [-4.17, 4.59, 32.82], [-1.37, 4.59, 32.67], [2.83, 11.42, 30.64], [-5.56, 5.97, 30.61], [1.42, 12.78, 28.64], [-4.18, 4.53, 28.54], [0.03, 8.69, 43.56], [0.02, 5.96, 43.57], [-4.18, 7.32, 41.42], [-1.38, 7.32, 41.34], [0.02, 5.95, 39.27], [0.03, 8.68, 39.27], [-1.37, 7.32, 37.21], [1.43, 7.32, 37.13], [0.03, 5.95, 34.95], [0.03, 8.69, 34.95], [-1.38, 7.32, 32.82], [1.42, 7.32, 32.69], [-2.79, 5.97, 30.61], [-2.8, 8.68, 30.59], [-4.18, 7.27, 28.4], [-1.37, 7.32, 28.49], [2.83, 11.42, 43.56], [2.83, 8.69, 43.57], [-1.38, 10.05, 41.42], [1.43, 10.05, 41.34], [2.83, 8.68, 39.27], [2.83, 11.42, 39.27], [1.43, 10.05, 37.21], [4.23, 10.05, 37.13], [2.83, 8.68, 34.95], [2.83, 11.42, 34.95], [1.42, 10.05, 32.83], [4.24, 10.05, 32.69], [0.03, 8.68, 30.62], [0.03, 11.42, 30.64], [-1.38, 10.04, 28.64], [1.42, 10.07, 28.56], [0.03, 3.22, 43.56], [0.02, 0.49, 43.57], [4.23, 10.05, 41.42], [-1.38, 1.86, 41.34], [0.02, 0.49, 39.27], [0.03, 3.22, 39.27], [-1.37, 1.86, 37.21], [1.43, 1.86, 37.13], [0.03, 0.49, 34.95], [0.03, 3.22, 34.95], [-1.36, 1.86, 32.83], [1.44, 1.86, 32.66], [5.66, 8.69, 30.66], [-2.77, 3.22, 30.64], [4.23, 10.03, 28.63], [-1.37, 1.88, 28.56], [2.83, 5.95, 43.56], [2.83, 3.22, 43.57], [-1.38, 4.59, 41.42], [1.43, 4.59, 41.34], [2.83, 3.22, 39.27], [2.83, 5.95, 39.27], [1.43, 4.59, 37.21], [4.23, 4.59, 37.13], [2.83, 3.22, 34.95], [2.83, 5.96, 34.95], [1.43, 4.58, 32.83], [4.24, 4.57, 32.7], [0.03, 3.23, 30.63], [0.04, 5.96, 30.63], [-1.37, 4.59, 28.64], [1.43, 4.57, 28.55], [5.63, 8.69, 43.56], [5.63, 5.96, 43.57], [1.43, 7.32, 41.42], [4.23, 7.32, 41.34], [5.63, 5.95, 39.27], [5.63, 8.68, 39.27], [4.23, 7.32, 37.21], [7.04, 7.32, 37.13], [5.64, 5.95, 34.95], [5.64, 8.69, 34.95], [4.24, 7.31, 32.8], [7.05, 7.32, 32.69], [2.83, 5.93, 30.64], [2.8, 8.69, 30.66], [1.45, 7.32, 28.5], [4.23, 7.35, 28.8], [-5.58, 8.69, 43.56], [-5.58, 5.96, 43.57], [7.03, 7.32, 41.42], [-6.98, 7.32, 41.34], [-5.58, 5.95, 39.27], [-5.58, 8.68, 39.27], [-6.98, 7.32, 37.21], [-4.18, 7.32, 37.13], [-5.58, 5.95, 34.95], [-5.58, 8.69, 34.95], [-6.97, 7.32, 32.82], [-4.17, 7.32, 32.67], [0.02, 14.16, 30.63], [0.03, 0.48, 30.62], [7.02, 7.31, 28.51], [-6.99, 7.32, 28.5], [-2.78, 11.42, 43.56], [-2.78, 8.69, 43.57], [1.43, 1.86, 41.42], [-4.18, 10.05, 41.34], [-2.78, 8.68, 39.27], [-2.78, 11.42, 39.27], [-4.18, 10.05, 37.21], [-1.37, 10.05, 37.13], [-2.77, 8.68, 34.95], [-2.77, 11.42, 34.95], [-4.17, 10.05, 32.8], [-1.38, 10.05, 32.66], [-5.56, 8.68, 30.59], [2.86, 3.24, 30.6], [1.43, 1.85, 28.64], [-4.18, 10.07, 28.51], [0.03, 14.15, 43.56], [0.02, 11.42, 43.57], [4.23, 4.59, 41.42], [-1.38, 12.78, 41.34], [0.02, 11.41, 39.27], [0.03, 14.15, 39.27], [-1.37, 12.78, 37.21], [1.43, 12.78, 37.13], [0.03, 11.42, 34.95], [0.03, 14.15, 34.95], [-1.37, 12.78, 32.83], [1.43, 12.78, 32.67], [-2.8, 11.43, 30.6], [5.63, 5.93, 30.64], [4.23, 4.66, 28.4], [-1.38, 12.76, 28.55]], "relaxed_positions_A": [[0.0, 10.24, 6.83], [-2.1, 10.24, 8.04], [0.0, 8.16, 9.2], [0.0, 12.32, 9.2], [-2.1, 14.34, 10.39], [-2.1, 10.24, 10.4], [-4.2, 10.24, 11.61], [4.21, 6.14, 11.64], [-2.11, 8.19, 12.83], [-2.11, 12.29, 12.83], [0.0, 14.34, 14.05], [0.0, 10.24, 14.05], [-2.1, 10.24, 15.26], [-2.1, 14.34, 15.26], [0.0, 8.19, 16.48], [0.0, 12.29, 16.48], [6.31, 6.14, 17.69], [-2.1, 10.24, 17.69], [-4.21, 10.24, 18.9], [4.21, 6.14, 18.9], [-2.08, 8.19, 20.11], [-2.08, 12.27, 20.11], [0.03, 14.32, 21.35], [0.04, 10.27, 21.38], [-2.09, 10.2, 22.51], [-2.08, 14.28, 22.5], [-4.2, 8.24, 23.58], [-4.2, 12.16, 23.61], [-2.15, 14.11, 24.86], [4.21, 5.51, 26.15], [-4.21, 10.24, 6.83], [-6.31, 10.24, 8.04], [-4.2, 8.16, 9.2], [4.21, 4.13, 9.2], [2.1, 6.14, 10.39], [-6.31, 10.24, 10.4], [0.0, 2.05, 11.61], [0.0, 6.14, 11.64], [-6.31, 8.19, 12.83], [2.1, 4.1, 12.83], [4.21, 6.14, 14.05], [-4.21, 10.24, 14.05], [-6.31, 10.24, 15.26], [2.1, 6.14, 15.26], [-4.21, 8.19, 16.48], [4.21, 4.1, 16.48], [2.1, 6.14, 17.69], [2.1, 2.05, 17.69], [0.0, 2.05, 18.9], [0.0, 6.14, 18.9], [-6.33, 8.19, 20.11], [2.08, 4.08, 20.1], [4.21, 6.14, 21.32], [-4.2, 10.22, 21.26], [-6.32, 10.2, 22.51], [2.08, 6.08, 22.51], [-8.33, 8.16, 23.77], [-0.08, 4.06, 23.96], [2.15, 5.92, 24.86], [1.83, 7.69, 26.23], [4.21, 10.24, 6.83], [2.1, 10.24, 8.04], [4.21, 8.16, 9.2], [-4.2, 4.13, 9.2], [2.1, 14.34, 10.39], [2.1, 10.24, 10.4], [0.0, 10.24, 11.61], [0.0, 14.34, 11.64], [2.1, 8.19, 12.83], [2.1, 12.29, 12.83], [-4.21, 6.14, 14.05], [4.21, 10.24, 14.05], [2.1, 10.24, 15.26], [-6.31, 6.14, 15.26], [4.21, 8.19, 16.48], [4.21, 12.29, 16.48], [2.1, 14.34, 17.69], [2.1, 10.24, 17.69], [0.0, 10.24, 18.9], [0.0, 14.34, 18.9], [2.1, 8.21, 20.15], [2.11, 12.26, 20.13], [-4.2, 6.11, 21.32], [4.21, 10.26, 21.42], [2.12, 10.2, 22.63], [2.13, 14.28, 22.52], [-0.07, 8.16, 23.77], [0.08, 12.26, 23.96], [-6.22, 6.29, 24.9], [6.61, 7.69, 26.23], [0.0, 2.05, 6.83], [6.31, 10.24, 8.04], [0.0, 16.35, 9.2], [0.0, 4.13, 9.2], [-2.1, 6.14, 10.39], [6.31, 10.24, 10.4], [4.21, 10.24, 11.61], [-4.2, 6.14, 11.64], [6.3, 8.19, 12.83], [-2.11, 4.1, 12.83], [0.0, 6.14, 14.05], [0.0, 2.05, 14.05], [-2.1, 2.05, 15.26], [-2.1, 6.14, 15.26], [8.41, 8.19, 16.48], [0.0, 4.1, 16.48], [-2.1, 6.14, 17.69], [6.31, 10.24, 17.69], [4.21, 10.24, 18.9], [-4.21, 6.14, 18.9], [6.31, 8.21, 20.15], [-2.11, 4.07, 20.13], [-0.02, 6.13, 21.35], [-0.03, 2.08, 21.38], [6.3, 10.2, 22.63], [-2.12, 6.09, 22.52], [4.21, 8.11, 23.78], [-4.2, 4.11, 23.93], [-2.18, 6.28, 24.89], [-4.2, 6.86, 26.09], [-2.79, 6.08, 43.32], [-2.79, 3.35, 43.32], [1.41, 12.9, 41.18], [-4.19, 4.71, 41.1], [-2.79, 3.34, 39.03], [-2.79, 6.07, 39.03], [-4.19, 4.71, 36.97], [-1.39, 4.71, 36.89], [-2.78, 3.34, 34.7], [-2.79, 6.08, 34.7], [-4.19, 4.72, 32.55], [-1.38, 4.72, 32.42], [2.83, 11.55, 30.38], [-5.59, 6.09, 30.34], [1.41, 12.9, 28.39], [-4.19, 4.67, 28.22], [0.01, 8.81, 43.32], [0.01, 6.08, 43.32], [-4.19, 7.44, 41.18], [-1.39, 7.44, 41.1], [0.01, 6.07, 39.03], [0.02, 8.81, 39.03], [-1.39, 7.44, 36.97], [1.42, 7.44, 36.89], [0.02, 6.08, 34.7], [0.02, 8.81, 34.7], [-1.39, 7.45, 32.53], [1.41, 7.44, 32.44], [-2.79, 6.09, 30.34], [-2.8, 8.81, 30.32], [-4.19, 7.41, 28.19], [-1.38, 7.44, 28.18], [2.82, 11.54, 43.32], [2.82, 8.81, 43.32], [-1.39, 10.17, 41.18], [1.42, 10.17, 41.1], [2.82, 8.81, 39.03], [2.82, 11.54, 39.03], [1.42, 10.17, 36.97], [4.22, 10.17, 36.89], [2.82, 8.81, 34.7], [2.82, 11.54, 34.7], [1.41, 10.18, 32.56], [4.22, 10.18, 32.45], [0.01, 8.8, 30.36], [0.01, 11.54, 30.37], [-1.38, 10.17, 28.35], [1.41, 10.2, 28.29], [0.01, 3.35, 43.32], [0.01, 0.62, 43.32], [4.22, 10.17, 41.18], [-1.39, 1.98, 41.1], [0.01, 0.61, 39.03], [0.02, 3.34, 39.03], [-1.39, 1.98, 36.97], [1.42, 1.98, 36.89], [0.02, 0.61, 34.7], [0.02, 3.35, 34.7], [-1.38, 1.99, 32.56], [1.43, 1.99, 32.42], [5.64, 8.82, 30.41], [-2.79, 3.35, 30.38], [4.22, 10.18, 28.38], [-1.38, 2.01, 28.29], [2.82, 6.08, 43.32], [2.82, 3.35, 43.32], [-1.39, 4.71, 41.18], [1.42, 4.71, 41.1], [2.82, 3.34, 39.03], [2.82, 6.07, 39.03], [1.42, 4.71, 36.97], [4.22, 4.71, 36.89], [2.82, 3.34, 34.7], [2.82, 6.08, 34.7], [1.42, 4.71, 32.54], [4.22, 4.7, 32.43], [0.03, 3.35, 30.37], [0.02, 6.09, 30.36], [-1.37, 4.71, 28.38], [1.41, 4.71, 28.24], [5.62, 8.81, 43.32], [5.62, 6.08, 43.32], [1.41, 7.44, 41.18], [4.22, 7.44, 41.1], [5.62, 6.07, 39.03], [5.62, 8.81, 39.03], [4.22, 7.44, 36.97], [7.02, 7.44, 36.89], [5.63, 6.08, 34.7], [5.63, 8.81, 34.7], [4.22, 7.44, 32.53], [7.04, 7.44, 32.44], [2.81, 6.07, 30.37], [2.8, 8.82, 30.41], [1.43, 7.46, 28.25], [4.22, 7.48, 28.53], [-5.59, 8.81, 43.32], [-5.6, 6.08, 43.32], [7.02, 7.44, 41.18], [-7.0, 7.44, 41.1], [-5.6, 6.07, 39.03], [-5.59, 8.81, 39.03], [-6.99, 7.44, 36.97], [-4.19, 7.44, 36.89], [-5.59, 6.08, 34.7], [-5.59, 8.81, 34.7], [-6.98, 7.45, 32.53], [-4.19, 7.45, 32.4], [0.01, 14.28, 30.36], [0.03, 0.61, 30.36], [7.02, 7.46, 28.25], [-7.0, 7.44, 28.19], [-2.79, 11.54, 43.32], [-2.79, 8.81, 43.32], [1.41, 1.98, 41.18], [-4.19, 10.17, 41.1], [-2.79, 8.81, 39.03], [-2.79, 11.54, 39.03], [-4.19, 10.17, 36.97], [-1.39, 10.17, 36.89], [-2.78, 8.81, 34.7], [-2.79, 11.54, 34.7], [-4.19, 10.17, 32.52], [-1.39, 10.18, 32.42], [-5.58, 8.81, 30.32], [2.84, 3.35, 30.33], [1.42, 1.98, 28.35], [-4.19, 10.18, 28.15], [0.01, 14.27, 43.32], [0.01, 11.54, 43.32], [4.22, 4.71, 41.18], [-1.39, 12.9, 41.1], [0.01, 11.54, 39.03], [0.02, 14.27, 39.03], [-1.39, 12.9, 36.97], [1.42, 12.9, 36.89], [0.02, 11.54, 34.7], [0.02, 14.27, 34.7], [-1.39, 12.9, 32.54], [1.42, 12.91, 32.42], [-2.81, 11.54, 30.33], [5.63, 6.07, 30.37], [4.22, 4.76, 28.2], [-1.37, 12.9, 28.23]], "largest_force_eV_per_A": 0.067}, "notes_on_the_results": {"warnings": ["The joined cell has rearranged, moving an atom of F in LaSeF by 2.4 Å, and another search could end elsewhere.", "The crystals have begun to react or mix, and the values include that. These atoms have lost at least half of their shortest bonds to their own crystal, and are bonded to the other: 2 F of LaSeF (from La to Zr)."]}, "run_times": ["structure search with the learned potential PET-MAD and D3 (264 atoms): 275 s on 16 vCPUs (Intel Xeon).", "r²SCAN+rVV10 potentials and edges of a bulk crystal in our DFT code (6 atoms): 6 s on 16 vCPUs (AMD EPYC).", "HSE06 band edges of a bulk crystal in our DFT code (6 atoms): 10 s on 16 vCPUs (AMD EPYC).", "r²SCAN+rVV10 relaxation of a slab in our DFT code, 5 runs (120 to 264 atoms): 154 to 2,771 s each on 16 vCPUs (Intel Xeon).", "r²SCAN+rVV10 single point of a slab in our DFT code, 2 runs (264 atoms): 482 to 847 s each on 60 vCPUs (AMD EPYC, Intel Xeon).", "r²SCAN+rVV10 single point of a slab in our DFT code, 3 runs (120 to 144 atoms): 107 to 194 s each on 16 vCPUs (Intel Xeon)."]}